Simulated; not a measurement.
{"formula": "Rb2SeOF4", "space_group": "Cmcm", "property": "elastic stiffness", "method": {"name": "r²SCAN, from the stresses under strains of about 1% with the atoms relaxed, at 0 K", "program": "dft", "known_error": "In our tests of r²SCAN on semiconductors and insulators without moments, the bulk modulus was typically 6% from the measured one (167 crystals), and the shear modulus 4%, mostly too high (57)."}, "notes": ["The constants are the independent ones, in Voigt's notation, with x along a and y in the plane of a and b.", "The first three moduli are a polycrystal's, as Hill's means of Reuss's and Voigt's bounds, and they give the sound speeds and the Debye temperature. The hydrostatic bulk modulus is a single crystal's, in the limit of zero pressure. The minimum conductivity is Cahill's estimate of what vibrations alone would carry in the same solid fully disordered, at high temperature, and isn't the crystal's.", "An elastically stable crystal can still have unstable vibrations.", "The remaining notes are on the crystal's structure and ground state.", "The gap of a halide in r²SCAN is typically 25 to 35% too narrow, by our tests."], "structure": {"cell": {"a": 6.222, "b": 13.742, "c": 6.782}, "sites": [["Rb", "4c", 0, 0.0468, 0.25], ["Rb", "4c", 0, 0.7393, 0.25], ["Se", "4c", 0, 0.3823, 0.25], ["O", "4c", 0, 0.2651, 0.25], ["F", "16h", 0.23, 0.388, 0.0462]], "relaxed_in": "r²SCAN", "starting_structure": "a guess, made by putting other elements into another crystal's structure, and relaxing or resizing it with learned potentials"}, "values": {"bulk_modulus_GPa": 26.7, "shear_modulus_GPa": 12.6, "young_modulus_GPa": 32.6, "poisson_ratio": 0.3, "elastically_stable": true, "elastic_constants_GPa": {"C11": 55.1, "C12": 16.9, "C13": 25.5, "C22": 30.2, "C23": 16.1, "C33": 51.8, "C44": 8.3, "C55": 21.6, "C66": 10.6}, "density_g_per_cm3": 3.92, "hydrostatic_bulk_modulus_GPa": 25.1, "bulk_modulus_bounds_GPa": [25.1, 28.2], "shear_modulus_bounds_GPa": [11.8, 13.3], "universal_anisotropy_index": 0.79, "bulk_over_shear_modulus": 2.12, "young_moduli_along_x_y_z_GPa": [39.4, 23.3, 37.3], "linear_compressibilities_along_x_y_z_per_TPa": [6.66, 25.0, 8.26], "longitudinal_sound_speed_km_per_s": 3.33, "transverse_sound_speed_km_per_s": 1.79, "mean_sound_speed_km_per_s": 2.0, "debye_temperature_K": 227, "minimum_lattice_thermal_conductivity_W_per_m_K": 0.56}, "ground_state": {"method": "r²SCAN", "program": "dft", "energy_above_hull_meV_per_atom": 0, "magnetic_order": "none"}, "run_times": {"this_property": ["r²SCAN relaxation in a fixed cell for the elastic constants, 7 runs (16 atoms, 96 k-points): from 12 s (4 steps) to 34 s (6 steps) on 16 vCPUs (Intel Xeon), summing to 2.5 min."]}}